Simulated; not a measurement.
{"material": "amorphous Si₈₇Ta₁₃ oxide", "family": "silicate, aluminate and oxynitride glasses", "design": {"Al": 0, "Mg": 0, "Sr": 0, "La": 0, "Y": 0, "Sc": 0, "Ta": 13, "Ti": 0, "nitrogen": 0}, "nominal_atomic_percent": {"Si": 28.39, "Ta": 4.24, "O": 67.37}, "method": "One small cell of this glass, which a learned potential quenched from the melt. r²SCAN in the DFT code relaxed the atoms without spin, in a cell whose volume the potential had set, and HSE06 was run on the result. A gap lies between a cell's highest filled and lowest empty levels at Γ, so tail and defect states count. The formation energy is from the elements' crystals and O₂ and N₂ molecules, with no correction. The quench is many orders of magnitude faster than any real melt's, and the glass has no hydrogen or pores, so a deposited film may be denser or lighter. This composition may crystallise or unmix when it is really melted.", "check_against_measurements": "None of these values has been checked against measurements.", "atoms_in_the_cell": {"O": 56, "Si": 23, "Ta": 4}, "shows_crystalline_order": false, "formation_energy_ev_per_atom": -2.916, "r2scan_gap_ev": 4.769, "hse06_gap_ev": 5.949, "relaxation": {"converged": true, "steps": 8, "energy_change_ev": -0.134, "largest_force_left_ev_per_angstrom": 0.03}, "structure_from_the_learned_potential": {"cubic_cell_side_angstrom": 10.87, "positions_angstrom": {"O": [[6.072, 4.34, 8.508], [7.634, 9.989, 2.743], [8.012, 8.071, 9.268], [7.654, 8.013, 0.943], [9.685, 6.564, 0.256], [10.034, 10.831, 10.532], [9.059, 0.395, 8.055], [3.38, 9.349, 5.265], [3.094, 8.752, 7.802], [0.973, 2.078, 2.459], [3.8, 3.078, 8.15], [0.529, 5.785, 5.61], [5.746, 10.105, 9.389], [2.453, 4.021, 5.988], [9.353, 8.588, 5.778], [6.978, 5.238, 2.151], [8.859, 5.672, 4.224], [10.134, 4.212, 7.392], [6.113, 1.063, 2.119], [1.578, 0.347, 0.649], [0.949, 8.576, 4.564], [5.078, 1.53, 10.736], [2.132, 5.336, 7.909], [8.188, 0.548, 4.972], [7.143, 7.501, 3.496], [5.561, 6.939, 9.028], [1.574, 7.387, 9.504], [0.735, 8.785, 0.642], [5.986, 1.649, 8.313], [10.82, 10.493, 6.136], [5.196, 5.107, 0.015], [10.38, 4.213, 1.644], [6.89, 2.586, 3.991], [7.637, 0.918, 10.228], [4.513, 6.119, 2.282], [5.596, 3.137, 6.223], [9.197, 1.91, 2.417], [8.156, 3.767, 5.947], [1.205, 6.132, 0.935], [10.464, 3.391, 4.198], [5.012, 3.448, 1.884], [6.35, 5.133, 4.644], [3.27, 7.781, 0.573], [5.297, 8.157, 6.766], [0.665, 8.157, 7.21], [0.053, 4.595, 9.952], [3.057, 6.813, 5.911], [2.989, 8.101, 3.059], [7.556, 5.722, 10.174], [9.725, 2.416, 9.455], [5.357, 8.667, 1.995], [3.492, 1.429, 2.001], [1.238, 9.957, 9.198], [7.296, 9.597, 7.101], [1.236, 2.864, 8.312], [2.011, 10.599, 3.253]], "Si": [[0.08, 8.876, 5.873], [5.443, 4.962, 1.608], [8.264, 7.127, 10.6], [6.969, 8.586, 2.294], [2.343, 9.208, 4.013], [6.724, 3.637, 5.199], [4.913, 1.892, 1.45], [10.725, 5.328, 0.49], [2.001, 0.883, 2.108], [10.486, 2.918, 2.622], [10.676, 3.537, 8.769], [5.378, 3.057, 7.81], [2.431, 3.72, 7.633], [4.077, 7.66, 1.974], [3.741, 8.226, 6.403], [2.016, 5.618, 6.269], [7.355, 5.907, 3.615], [1.7, 7.512, 0.243], [0.649, 10.2, 10.698], [1.636, 8.577, 8.435], [9.128, 0.925, 9.576], [6.101, 0.818, 9.698], [6.062, 5.517, 9.604]], "Ta": [[8.848, 10.398, 6.384], [7.688, 1.044, 3.163], [6.335, 8.607, 8.38], [9.844, 4.592, 5.478]]}}, "structure_relaxed_by_dft": {"cubic_cell_side_angstrom": 10.87, "positions_angstrom": {"O": [[6.047, 4.374, 8.472], [7.636, 9.987, 2.685], [7.993, 8.098, 9.309], [7.606, 7.936, 0.961], [9.671, 6.566, 0.28], [10.031, 10.818, 10.534], [9.067, 0.399, 8.039], [3.343, 9.344, 5.307], [3.115, 8.726, 7.857], [0.943, 2.059, 2.48], [3.801, 3.079, 8.132], [0.536, 5.802, 5.617], [5.752, 10.146, 9.37], [2.418, 4.008, 5.995], [9.376, 8.573, 5.774], [6.995, 5.278, 2.149], [8.859, 5.684, 4.209], [10.192, 4.147, 7.346], [6.065, 1.055, 2.184], [1.568, 0.342, 0.657], [0.936, 8.605, 4.519], [5.127, 1.571, 10.756], [2.123, 5.319, 7.914], [8.176, 0.502, 4.958], [7.115, 7.526, 3.528], [5.581, 6.97, 9.068], [1.531, 7.389, 9.515], [0.74, 8.778, 0.657], [6.011, 1.693, 8.316], [10.804, 10.495, 6.128], [5.219, 5.104, 0.014], [10.357, 4.179, 1.615], [6.971, 2.603, 4.007], [7.656, 0.926, 10.219], [4.529, 6.126, 2.283], [5.59, 3.141, 6.196], [9.177, 1.867, 2.397], [8.152, 3.833, 5.968], [1.191, 6.098, 0.919], [10.406, 3.383, 4.187], [5.062, 3.465, 1.912], [6.344, 5.143, 4.634], [3.249, 7.743, 0.575], [5.293, 8.182, 6.771], [0.701, 8.188, 7.18], [0.013, 4.613, 9.915], [3.061, 6.802, 5.934], [2.998, 8.098, 3.072], [7.581, 5.699, 10.131], [9.75, 2.401, 9.458], [5.341, 8.668, 1.978], [3.463, 1.496, 1.962], [1.21, 9.951, 9.199], [7.38, 9.483, 7.107], [1.265, 2.841, 8.358], [2.072, 10.61, 3.254]], "Si": [[0.098, 8.887, 5.851], [5.469, 4.988, 1.605], [8.246, 7.104, 10.602], [6.946, 8.573, 2.29], [2.353, 9.212, 4.02], [6.739, 3.666, 5.204], [4.915, 1.923, 1.465], [10.699, 5.318, 0.473], [1.997, 0.886, 2.111], [10.452, 2.899, 2.614], [10.693, 3.514, 8.748], [5.371, 3.079, 7.787], [2.42, 3.714, 7.635], [4.07, 7.653, 1.97], [3.728, 8.22, 6.436], [2.013, 5.613, 6.283], [7.347, 5.937, 3.622], [1.678, 7.491, 0.246], [0.646, 10.187, 10.704], [1.628, 8.579, 8.443], [9.148, 0.911, 9.565], [6.121, 0.855, 9.693], [6.071, 5.525, 9.592]], "Ta": [[8.872, 10.381, 6.378], [7.669, 1.023, 3.178], [6.327, 8.623, 8.388], [9.849, 4.616, 5.47]]}}, "run_times": ["a learned potential's quench at 7 K/ps in LAMMPS, 4 melts to a run, 4 runs (398 to 402 atoms): 3,020 to 3,561 s each on 4 vCPUs (AMD EPYC, Intel Xeon).", "a learned potential's quench of 6 small cells in LAMMPS (80 atoms): 198 s on 4 vCPUs (AMD EPYC).", "r²SCAN relaxation, 6 runs (79 to 83 atoms): 23 to 68 s each on 16 vCPUs (AMD EPYC, Intel Xeon).", "r²SCAN single point, 6 runs (79 to 83 atoms): 7 to 14 s each on 16 vCPUs (AMD EPYC, Intel Xeon).", "HSE06 single point, 6 runs (79 to 83 atoms): 13 to 46 s each on 16 vCPUs (AMD EPYC, Intel Xeon)."]}